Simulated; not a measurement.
{"subject": "Diffusion of Si along the Σ7 (321)[-111] symmetric tilt boundary of Ir (fcc)", "series": ["Solutes and the host's own atoms diffusing along the Σ7 (321)[-111] symmetric tilt boundary of Ir (fcc), in which the moving element changes", "Diffusion of Si along grain boundaries of Ir (fcc), in which the boundary changes", "Diffusion of Si along the Σ7 (321)[-111] symmetric tilt boundary of metals, in which the host changes"], "method": "Plane-wave PAW r²SCAN, at a cutoff of 570 eV, with no spin–orbit coupling, zero-point energy, tunnelling or entropy. The periodic cell has 144 sites and one defect, 8.6 Å from its images. Its size is fixed, as are the atoms at its second boundary, 12.6 Å away. The perfect crystal's cell has 108 sites, and meshes that are about as dense. A learned potential proposed the defect's forms and the hops between them, some of several atoms at once, within about 4.5 Å of the boundary. An optimiser of ours then relaxed on r²SCAN's forces the forms that might be lowest, and the forms and saddles of the lowest routes, aiming at 0.03 eV/Å, on 5 k-points and with a Gaussian smearing of 0.25 eV. Those runs had no spin. Hops in which atoms pass from site to site in a ring round the cell were left out. Each relaxed hop was traced from end to end, in steps that move no atom by more than about 1 Å, so a short one may have no points but its ends and its top. No frequencies were calculated. Each energy is a single point on 29 k-points, with a search for lower electronic states, extrapolated from a smearing of 0.15 eV. There the program solves a few k-points and interpolates to the rest, and the search's trials take a coarser mesh. The other methods are such single points on r²SCAN's deciding structures, on 29 k-points, scaled to their own volume of Ir: PBEsol (330 eV, lengths × 0.9959) and RPBE (330 eV, lengths × 1.011). Lengths, charges and moments are r²SCAN's. A route is a chain of hops that carries Si on without end, at least partly along the named direction, and its migration barrier is its highest point over that defect's lowest form. A guest and its vacancy or extra atom travel together, within about half the cell's width, so routes on which they part are left out. Each activation energy counts from the lowest state in its own cell, so where the boundary binds the mover it can have a higher one than the crystal and still carry more. An activation energy adds the cost of forming that defect from the lowest state of Si in the same cell, with the host's atoms taken from or given to the perfect crystal.", "known_errors": "In random cases without a gap, a second search, twice as hard and on another potential, changed the easiest direction's value by 0.03 eV on average (2% of the mean value), and by over 0.1 eV in 4 of 32, and the other direction's by 0.02 eV on average (1% of the mean value), and by over 0.1 eV in 3 of 32. In tests, mostly of metals' grain boundaries, a new search in a cell of about twice the area changed the easiest direction's value by 0.15 eV on average (8% of the mean value), and by over 0.1 eV in 7 of 12, and the other direction's by 0.13 eV on average (6% of the mean value), and by over 0.1 eV in 3 of 11. One ordered boundary or interface at 0 K isn't a real one, which is more disordered and has many routes.", "lab_check": "This sort missed its lab check, of activation energies in metals. Differences between guests in one metal were off by 0.41 eV, or 148% of their measured size. Differences between metals' self-diffusion were off by 0.50 eV, or 54% of their measured size. Most guests' measurements are of the triple product, which includes segregation, and were compared with the route's top over the guest in the perfect crystal. The median of three of our higher-energy boundaries stood for a polycrystal. Each was taken in its easiest direction, though a real polycrystal needs the harder ones too.", "clean_boundary": {"method": "r²SCAN", "crystal": "fcc", "sigma": 7, "disorientation_deg": 38.21, "energy_J_m2": 1.521, "excess_volume_A": 0.28, "work_of_separation_J_m2": 4.77, "roomiest_hole_radius_A": 2.17, "roomiest_hole_radius_in_the_bulk_A": 1.92, "repeat_in_coincidence_cells": 1, "found_by": "A search of 1,725 trials on interatomic potentials, ranked by the learned PET-MAD, varied the grains' slide, the boundary's number of atoms and its repeat, at the crystal's composition. r²SCAN relaxed the lowest candidates, and this is the lowest of those that ended soundly, or the simplest that ties with it."}, "in_the_perfect_crystal": [{"defect": "Si on a site", "searched": {"PET-MAD": {"starts": 5, "forms": 1}, "r²SCAN": {"forms": 1}}, "forms": [{"form": "A", "Si": {"neighbours_A": {"Ir": [2.7, 2.7, 2.7, 2.7, 2.7, 2.7, 2.7, 2.7, 2.7, 2.7, 2.7, 2.7]}, "next_atom_beyond_those_A": 3.84, "Voronoi_volume_A3": 13.9, "from_the_nearest_Ir_site_A": 0.0, "Bader_charge_e": 1.0}, "over_the_lowest_form_eV": {"r²SCAN": 0.0}}], "lowest_form_over_the_lowest_state_of_Si_here_eV": {"r²SCAN": 0.0, "PBEsol": 0.0, "RPBE": 0.0}}, {"defect": "Si in place of Ir, with one Ir vacancy", "searched": {"PET-MAD": {"starts": 20, "forms": 4, "paths": 8}, "r²SCAN": {"forms": 3, "paths": 2}}, "forms": [{"form": "A", "Si": {"neighbours_A": {"Ir": [2.57, 2.57, 2.57, 2.58, 2.7, 2.7, 2.81, 2.81, 2.81, 2.81, 2.9]}, "next_atom_beyond_those_A": 3.66, "Voronoi_volume_A3": 15.2, "from_the_nearest_Ir_site_A": 0.22, "Bader_charge_e": 1.0}, "emptiest_Ir_site_before_it_was_emptied": {"neighbours_A": {"Ir": [2.72, 2.72, 2.72, 2.72, 2.72, 2.72, 2.72, 2.72, 2.72, 2.72, 2.72, 2.72]}, "next_atom_beyond_those_A": 3.84, "Voronoi_volume_A3": 14.2}, "nearest_atom_to_that_site_now_A": 2.5, "Si_to_that_A": 2.5, "over_the_lowest_form_eV": {"r²SCAN": 0.0}}, {"form": "B", "Si": {"neighbours_A": {"Ir": [2.63, 2.63, 2.64, 2.64, 2.64, 2.7, 2.7, 2.76, 2.76, 2.76, 2.76, 2.85]}, "next_atom_beyond_those_A": 3.75, "Voronoi_volume_A3": 14.0, "from_the_nearest_Ir_site_A": 0.13, "Bader_charge_e": 1.02}, "emptiest_Ir_site_before_it_was_emptied": {"neighbours_A": {"Ir": [2.72, 2.72, 2.72, 2.72, 2.72, 2.72, 2.72, 2.72, 2.72, 2.72, 2.72, 2.72]}, "next_atom_beyond_those_A": 3.84, "Voronoi_volume_A3": 14.2}, "nearest_atom_to_that_site_now_A": 2.67, "Si_to_that_A": 5.31, "over_the_lowest_form_eV": {"r²SCAN": 0.09}}], "lowest_form_over_the_lowest_state_of_Si_here_eV": {"r²SCAN": 1.51, "PBEsol": 1.73, "RPBE": 1.41}, "main_hops": [{"hop": 1, "between_forms": ["A", "A"], "atoms_that_move_A": [["Si", 2.29]], "Si_at_the_top": {"neighbours_A": {"Ir": [2.34, 2.35, 2.35, 2.35]}, "next_atom_beyond_those_A": 3.0, "Voronoi_volume_A3": 17.0, "Bader_charge_e": 1.72}, "top_over_its_two_ends_eV": {"r²SCAN": [0.1, 0.1]}, "top_over_the_lowest_form_eV": {"r²SCAN": 0.1}}, {"hop": 2, "between_forms": ["A", "A"], "atoms_that_move_A": [["Ir", 2.63]], "Ir_at_the_top": {"neighbours_A": {"Si": [2.27], "Ir": [2.48, 2.53, 2.69, 2.69, 2.79]}, "next_atom_beyond_those_A": 3.23, "Voronoi_volume_A3": 17.8, "Bader_charge_e": -0.45}, "top_over_its_two_ends_eV": {"r²SCAN": [1.7, 1.7]}, "top_over_the_lowest_form_eV": {"r²SCAN": 1.7}}], "lowest_route_in_any_direction": {"hops_in_a_repeat": 4, "repeat_A": 2.72, "highest_hop": 2, "migration_barrier_eV": {"r²SCAN": 1.7, "PBEsol": 1.87, "RPBE": 1.57}}}, {"defect": "Si as an interstitial, or on a site beside an interstitial Ir atom", "not_calculated": "The learned potential put this defect's forms, and any routes that it found, over 1 eV above another's."}], "at_the_boundary": [{"defect": "Si on a site", "searched": {"PET-MAD": {"starts": 24, "forms": 8}, "r²SCAN": {"forms": 2}}, "forms": [{"form": "A", "Si": {"height_A": 0.5, "neighbours_A": {"Ir": [2.42, 2.45, 2.48, 2.5, 2.57, 2.58, 2.66, 2.71, 2.81]}, "next_atom_beyond_those_A": 3.44, "Voronoi_volume_A3": 13.8, "from_the_nearest_Ir_site_A": 0.16, "Bader_charge_e": 1.23}, "over_the_lowest_form_eV": {"r²SCAN": 0.0}}], "lowest_form_over_the_lowest_state_of_Si_here_eV": {"r²SCAN": 0.0, "PBEsol": 0.0, "RPBE": 0.0}}, {"defect": "Si in place of Ir, with one Ir vacancy", "searched": {"PET-MAD": {"starts": 289, "forms": 303, "paths": 1004}, "r²SCAN": {"forms": 25, "paths": 16, "further_tops_looked_at": 28}}, "forms": [{"form": "A", "Si": {"height_A": 0.43, "neighbours_A": {"Ir": [2.41, 2.43, 2.45, 2.46, 2.48, 2.63, 2.76, 3.04, 3.1]}, "next_atom_beyond_those_A": 3.52, "Voronoi_volume_A3": 15.4, "from_the_nearest_Ir_site_A": 0.42, "Bader_charge_e": 1.45}, "emptiest_Ir_site_before_it_was_emptied": {"height_A": 0.89, "neighbours_A": {"Ir": [2.52, 2.55, 2.64, 2.64, 2.64, 2.72, 2.79, 2.8, 2.93, 2.95]}, "next_atom_beyond_those_A": 3.29, "Voronoi_volume_A3": 15.6}, "nearest_atom_to_that_site_now_A": 2.36, "Si_to_that_A": 2.36, "over_the_lowest_form_eV": {"r²SCAN": 0.0}}, {"form": "B", "Si": {"height_A": 0.47, "neighbours_A": {"Ir": [2.42, 2.46, 2.47, 2.51, 2.52, 2.54, 2.58, 2.58, 2.89]}, "next_atom_beyond_those_A": 3.6, "Voronoi_volume_A3": 13.4, "from_the_nearest_Ir_site_A": 0.21, "Bader_charge_e": 1.32}, "emptiest_Ir_site_before_it_was_emptied": {"height_A": 0.54, "neighbours_A": {"Ir": [2.52, 2.55, 2.58, 2.6, 2.63, 2.64, 2.66, 2.68, 2.73]}, "next_atom_beyond_those_A": 3.5, "Voronoi_volume_A3": 14.7}, "nearest_atom_to_that_site_now_A": 2.2, "Si_to_that_A": 3.32, "over_the_lowest_form_eV": {"r²SCAN": 0.08}}, {"form": "C", "Si": {"height_A": 0.45, "neighbours_A": {"Ir": [2.41, 2.45, 2.46, 2.47, 2.56, 2.59, 2.6, 2.78, 2.88]}, "next_atom_beyond_those_A": 3.4, "Voronoi_volume_A3": 13.8, "from_the_nearest_Ir_site_A": 0.21, "Bader_charge_e": 1.29}, "emptiest_Ir_site_before_it_was_emptied": {"height_A": 0.89, "neighbours_A": {"Ir": [2.52, 2.55, 2.64, 2.64, 2.64, 2.72, 2.79, 2.8, 2.93, 2.95]}, "next_atom_beyond_those_A": 3.29, "Voronoi_volume_A3": 15.6}, "nearest_atom_to_that_site_now_A": 2.37, "Si_to_that_A": 4.07, "over_the_lowest_form_eV": {"r²SCAN": 0.29}}, {"form": "D", "Si": {"height_A": 0.49, "neighbours_A": {"Ir": [2.43, 2.43, 2.45, 2.46, 2.47]}, "next_atom_beyond_those_A": 2.85, "Voronoi_volume_A3": 15.3, "from_the_nearest_Ir_site_A": 0.61, "Bader_charge_e": 1.49}, "emptiest_Ir_site_before_it_was_emptied": {"height_A": 0.54, "neighbours_A": {"Ir": [2.52, 2.55, 2.58, 2.6, 2.63, 2.64, 2.66, 2.68, 2.73]}, "next_atom_beyond_those_A": 3.5, "Voronoi_volume_A3": 14.7}, "nearest_atom_to_that_site_now_A": 1.66, "Si_to_that_A": 3.77, "host_atoms_well_off_their_sites": 1, "over_the_lowest_form_eV": {"r²SCAN": 0.4}}, {"form": "E", "Si": {"height_A": 0.66, "neighbours_A": {"Ir": [2.41, 2.47, 2.53, 2.55, 2.61, 2.63, 2.77]}, "next_atom_beyond_those_A": 3.14, "Voronoi_volume_A3": 15.3, "from_the_nearest_Ir_site_A": 0.38, "Bader_charge_e": 1.25}, "emptiest_Ir_site_before_it_was_emptied": {"height_A": 0.89, "neighbours_A": {"Ir": [2.52, 2.55, 2.64, 2.64, 2.64, 2.72, 2.79, 2.8, 2.93, 2.95]}, "next_atom_beyond_those_A": 3.29, "Voronoi_volume_A3": 15.6}, "nearest_atom_to_that_site_now_A": 2.37, "Si_to_that_A": 4.31, "over_the_lowest_form_eV": {"r²SCAN": 0.59}}, {"form": "F", "Si": {"height_A": 0.0, "neighbours_A": {"Ir": [2.32, 2.4, 2.46, 2.53, 2.55, 2.61]}, "next_atom_beyond_those_A": 2.88, "Voronoi_volume_A3": 15.6, "from_the_nearest_Ir_site_A": 1.23, "Bader_charge_e": 1.56}, "emptiest_Ir_site_before_it_was_emptied": {"height_A": 0.54, "neighbours_A": {"Ir": [2.52, 2.55, 2.58, 2.6, 2.63, 2.64, 2.66, 2.68, 2.73]}, "next_atom_beyond_those_A": 3.5, "Voronoi_volume_A3": 14.7}, "nearest_atom_to_that_site_now_A": 1.88, "Si_to_that_A": 1.88, "host_atoms_well_off_their_sites": 1, "over_the_lowest_form_eV": {"r²SCAN": 0.74}}, {"form": "G", "Si": {"height_A": 0.49, "neighbours_A": {"Ir": [2.27, 2.27, 2.36, 2.42, 2.52, 2.61, 2.62]}, "next_atom_beyond_those_A": 3.2, "Voronoi_volume_A3": 14.8, "from_the_nearest_Ir_site_A": 2.0, "Bader_charge_e": 1.8}, "emptiest_Ir_site_before_it_was_emptied": {"height_A": 0.89, "neighbours_A": {"Ir": [2.52, 2.55, 2.64, 2.64, 2.64, 2.72, 2.79, 2.8, 2.93, 2.95]}, "next_atom_beyond_those_A": 3.29, "Voronoi_volume_A3": 15.6}, "nearest_atom_to_that_site_now_A": 2.0, "Si_to_that_A": 2.0, "over_the_lowest_form_eV": {"r²SCAN": 0.77}}, {"form": "H", "Si": {"height_A": 0.71, "neighbours_A": {"Ir": [2.41, 2.42, 2.49, 2.53, 2.57, 2.58, 2.68]}, "next_atom_beyond_those_A": 3.06, "Voronoi_volume_A3": 14.7, "from_the_nearest_Ir_site_A": 0.33, "Bader_charge_e": 1.33}, "emptiest_Ir_site_before_it_was_emptied": {"height_A": 1.96, "neighbours_A": {"Ir": [2.66, 2.68, 2.69, 2.7, 2.7, 2.71, 2.72, 2.72, 2.73, 2.77, 2.93]}, "next_atom_beyond_those_A": 3.29, "Voronoi_volume_A3": 15.1}, "nearest_atom_to_that_site_now_A": 2.22, "Si_to_that_A": 3.25, "over_the_lowest_form_eV": {"r²SCAN": 0.8}}], "lowest_form_over_the_lowest_state_of_Si_here_eV": {"r²SCAN": 1.09, "PBEsol": 1.27, "RPBE": 1.01}, "main_hops": [{"hop": 1, "between_forms": ["C", "G"], "atoms_that_move_A": [["Si", 2.18]], "Si_at_the_top": {"height_A": 0.23, "neighbours_A": {"Ir": [2.25, 2.26, 2.31, 2.34]}, "next_atom_beyond_those_A": 2.63, "Voronoi_volume_A3": 14.3, "Bader_charge_e": 1.89}, "top_over_its_two_ends_eV": {"r²SCAN": [0.86, 0.38]}, "top_over_the_lowest_form_eV": {"r²SCAN": 1.16}}, {"hop": 2, "between_forms": ["E", "D"], "atoms_that_move_A": [["Ir", 2.47], ["Ir", 0.92]], "Ir_at_the_top": {"height_A": 0.57, "neighbours_A": {"Ir": [2.46, 2.54, 2.58, 2.63, 2.65]}, "next_atom_beyond_those_A": 2.93, "Voronoi_volume_A3": 17.6, "Bader_charge_e": 0.02}, "top_over_its_two_ends_eV": {"r²SCAN": [0.71, 0.9]}, "top_over_the_lowest_form_eV": {"r²SCAN": 1.3}}, {"hop": 3, "between_forms": ["F", "H"], "atoms_that_move_A": [["Ir", 2.57], ["Si", 1.3], ["Ir", 1.06]], "Si_at_the_top": {"height_A": 0.67, "neighbours_A": {"Ir": [2.5, 2.51, 2.51, 2.55, 2.62, 2.72, 2.78, 3.03, 3.08, 3.13]}, "next_atom_beyond_those_A": 3.35, "Voronoi_volume_A3": 15.7, "Bader_charge_e": 1.09}, "top_over_its_two_ends_eV": {"r²SCAN": [0.65, 0.59]}, "top_over_the_lowest_form_eV": {"r²SCAN": 1.39}}, {"hop": 4, "between_forms": ["one that isn't listed", "one that isn't listed"], "atoms_that_move_A": [["Ir", 2.06]], "Ir_at_the_top": {"height_A": 0.49, "neighbours_A": {"Ir": [2.42, 2.52, 2.52, 2.78, 2.82]}, "next_atom_beyond_those_A": 3.11, "Voronoi_volume_A3": 18.3, "Bader_charge_e": 0.03}, "top_over_the_lowest_form_eV": {"r²SCAN": 1.42}}], "lowest_route_along_[-111]": {"hops_in_a_repeat": 14, "repeat_A": {"[-111]": 6.66, "[1-45]": 0.0}, "highest_hop": 2, "migration_barrier_eV": {"r²SCAN": 1.3, "PBEsol": 1.24, "RPBE": 1.17}}, "lowest_route_along_[1-45]": {"hops_in_a_repeat": 14, "repeat_A": {"[-111]": 4.44, "[1-45]": 4.15}, "highest_hop": 4, "migration_barrier_eV": {"r²SCAN": 1.42, "PBEsol": 1.4, "RPBE": 1.29}}}, {"defect": "Si as an interstitial, or on a site beside an interstitial Ir atom", "searched": {"PET-MAD": {"starts": 171, "forms": 38, "paths": 649}, "r²SCAN": {"forms": 3, "paths": 3, "further_tops_looked_at": 20}}, "forms": [{"form": "A", "Si": {"height_A": 0.49, "neighbours_A": {"Ir": [2.3, 2.32, 2.34, 2.38, 2.38, 2.41, 2.62, 2.62, 2.63]}, "next_atom_beyond_those_A": 3.34, "Voronoi_volume_A3": 11.5, "from_the_nearest_Ir_site_A": 2.12, "Bader_charge_e": 1.92}, "over_the_lowest_form_eV": {"r²SCAN": 0.0}}, {"form": "B", "Si": {"height_A": 0.71, "neighbours_A": {"Ir": [2.34, 2.36, 2.4, 2.44, 2.55, 2.65, 2.83]}, "next_atom_beyond_those_A": 3.06, "Voronoi_volume_A3": 14.1, "from_the_nearest_Ir_site_A": 0.35, "Bader_charge_e": 1.6}, "Ir_atom_farthest_off_a_site": {"height_A": 0.33, "neighbours_A": {"Si": [2.36], "Ir": [2.41, 2.44, 2.51, 2.52, 2.58, 2.63, 2.66, 2.72]}, "next_atom_beyond_those_A": 3.41, "Voronoi_volume_A3": 12.9, "from_the_nearest_Ir_site_A": 2.0}, "Si_to_that_A": 2.36, "host_atoms_well_off_their_sites": 1, "over_the_lowest_form_eV": {"r²SCAN": 1.88}}], "lowest_form_over_the_lowest_state_of_Si_here_eV": {"r²SCAN": 0.22, "PBEsol": 0.33, "RPBE": 0.21}, "main_hops": [{"hop": 1, "between_forms": ["A", "A"], "atoms_that_move_A": [["Si", 3.47]], "Si_at_the_top": {"height_A": 0.63, "neighbours_A": {"Ir": [2.14, 2.15, 2.21, 2.37, 2.48, 2.54]}, "next_atom_beyond_those_A": 2.81, "Voronoi_volume_A3": 12.6, "Bader_charge_e": 2.24}, "top_over_its_two_ends_eV": {"r²SCAN": [2.32, 2.32]}, "top_over_the_lowest_form_eV": {"r²SCAN": 2.32}}, {"hop": 2, "between_forms": ["A", "B"], "atoms_that_move_A": [["Si", 2.39], ["Ir", 1.98]], "Si_at_the_top": {"height_A": 0.86, "neighbours_A": {"Ir": [2.21, 2.21, 2.24, 2.25]}, "next_atom_beyond_those_A": 2.58, "Voronoi_volume_A3": 13.3, "Bader_charge_e": 2.23}, "top_over_its_two_ends_eV": {"r²SCAN": [2.72, 0.83]}, "top_over_the_lowest_form_eV": {"r²SCAN": 2.72}}], "lowest_route_along_[-111]": {"hops_in_a_repeat": 2, "repeat_A": {"[-111]": 6.66, "[1-45]": 0.0}, "highest_hop": 1, "migration_barrier_eV": {"r²SCAN": 2.32, "PBEsol": 2.51, "RPBE": 2.16}}, "lowest_route_along_[1-45]": {"hops_in_a_repeat": 2, "repeat_A": {"[-111]": 2.22, "[1-45]": 4.15}, "highest_hop": 2, "migration_barrier_eV": {"r²SCAN": 2.72, "PBEsol": 2.89, "RPBE": 2.5}}}], "result": {"in the perfect crystal": {"carried_in_r²SCAN_by": "Si in place of Ir, with one Ir vacancy", "activation_energy_eV": {"r²SCAN": 3.21, "PBEsol": 3.6, "RPBE": 2.99}}, "along [-111]": {"carried_in_r²SCAN_by": "Si in place of Ir, with one Ir vacancy", "activation_energy_eV": {"r²SCAN": 2.39, "PBEsol": 2.52, "RPBE": 2.17}}, "along [1-45]": {"carried_in_r²SCAN_by": "Si in place of Ir, with one Ir vacancy", "activation_energy_eV": {"r²SCAN": 2.51, "PBEsol": 2.67, "RPBE": 2.3}}, "segregation_energy_eV_negative_if_bound": {"r²SCAN": -0.91, "PBEsol": -0.96, "RPBE": -0.89}, "easiest_top_over_the_lowest_state_in_the_perfect_crystal_eV": {"r²SCAN": 1.48, "PBEsol": 1.56, "RPBE": 1.28}, "easiest_direction_less_the_perfect_crystal_eV": {"r²SCAN": -0.83, "PBEsol": -1.09, "RPBE": -0.81}, "agreement": "The methods agree on the sign. In r²SCAN, PBEsol and RPBE the activation energy is lower along the boundary. They span 0.28 eV, or 26% of the largest.", "with_the_segregation_energy_counted": {"about": "That difference plus the segregation energy is the change in the activation energy of the flux of Si, while it's dilute and in equilibrium with the perfect crystal. A strongly bound one soon fills its sites, and then gains less.", "easiest_direction_less_the_perfect_crystal_eV": {"r²SCAN": -1.74, "PBEsol": -2.04, "RPBE": -1.71}, "agreement": "The methods agree on the sign. In r²SCAN, PBEsol and RPBE that flux has a lower activation energy along the boundary. They span 0.33 eV, or 16% of the largest."}, "log10_rates": {"about": "The common logarithm of (kT/h) exp(−E/kT), per second, with that activation energy as E. The prefactor is assumed, and entropies and correlation are left out, so it may be off by a few powers of ten.", "at_100_C": {"easiest direction": {"r²SCAN": -19.4, "PBEsol": -21.1, "RPBE": -16.4, "spread": 4.7}, "perfect crystal": {"r²SCAN": -30.5, "PBEsol": -35.7, "RPBE": -27.5, "spread": 8.2}}, "at_400_C": {"easiest direction": {"r²SCAN": -4.7, "PBEsol": -5.7, "RPBE": -3.1, "spread": 2.6}, "perfect crystal": {"r²SCAN": -10.9, "PBEsol": -13.8, "RPBE": -9.2, "spread": 4.6}}}}, "structures": {"of": "Si in place of Ir, with one Ir vacancy, at the boundary, relaxed in r²SCAN", "cell_A": [[8.8796, -4.1531, 0.0], [2.2199, 8.3061, 0.0], [0.0, 0.0, 25.2326]], "boundary_at_z_A": 12.62, "symbols": "Ir Ir Ir Ir Ir Ir Ir Ir Ir Ir Ir Ir Ir Ir Ir Ir Ir Ir Ir Ir Ir Ir Ir Ir Ir Ir Ir Ir Ir Ir Ir Ir Ir Ir Ir Ir Ir Ir Ir Ir Ir Ir Ir Ir Ir Ir Ir Ir Ir Ir Ir Ir Ir Ir Ir Ir Ir Ir Ir Ir Ir Ir Ir Ir Ir Ir Ir Ir Ir Ir Ir Ir Ir Ir Ir Ir Ir Ir Ir Ir Ir Ir Ir Ir Ir Ir Ir Ir Ir Ir Ir Ir Ir Ir Ir Ir Ir Ir Ir Ir Ir Ir Ir Ir Ir Ir Ir Ir Ir Ir Ir Ir Ir Ir Ir Ir Ir Ir Ir Ir Ir Ir Ir Ir Ir Ir Ir Ir Ir Ir Ir Ir Ir Ir Ir Ir Ir Ir Ir Ir Ir Ir Si", "lowest_form_A": [[1.6, 5.79, 0.54], [1.78, 3.28, 0.89], [-0.57, 4.53, 1.4], [-0.59, 1.93, 1.96], [0.52, 6.08, 23.27], [2.76, 4.53, 23.83], [-1.55, 3.28, 24.35], [0.5, 1.64, 24.7], [8.26, 5.79, 0.54], [8.44, 3.28, 0.89], [6.08, 4.53, 1.4], [6.07, 1.93, 1.96], [7.18, 6.08, 23.27], [9.41, 4.53, 23.83], [5.11, 3.28, 24.35], [7.15, 1.64, 24.7], [6.04, 9.94, 0.54], [6.22, 7.43, 0.89], [3.86, 8.68, 1.4], [3.85, 6.08, 1.96], [4.96, 10.23, 23.27], [7.19, 8.68, 23.83], [2.89, 7.43, 24.35], [4.93, 5.79, 24.7], [1.67, 7.57, 2.49], [1.65, 4.89, 2.98], [1.65, 2.23, 3.48], [-0.56, 3.72, 4.01], [3.88, 5.21, 4.52], [1.66, 6.68, 5.06], [1.66, 4.02, 5.56], [-0.57, 5.5, 6.05], [-0.55, 2.85, 6.59], [3.87, 4.35, 7.08], [1.65, 5.8, 7.62], [1.66, 3.18, 8.15], [-0.57, 4.64, 8.63], [-0.54, 1.97, 9.17], [1.66, 7.59, 9.64], [1.68, 5.02, 10.42], [1.72, 2.3, 10.67], [-0.58, 3.78, 11.18], [0.6, 2.48, 13.09], [0.58, 5.1, 13.24], [2.78, 3.64, 14.07], [2.82, 6.3, 14.52], [0.57, 0.7, 15.04], [0.55, 3.39, 15.53], [0.58, 6.04, 16.04], [2.77, 4.55, 16.6], [-1.66, 3.08, 17.09], [0.56, 1.62, 17.62], [0.55, 4.28, 18.14], [2.79, 2.8, 18.64], [2.77, 5.46, 19.18], [-1.66, 3.97, 19.66], [0.56, 2.5, 20.17], [0.55, 5.17, 20.71], [2.78, 3.69, 21.22], [2.76, 6.36, 21.75], [0.55, 0.72, 22.24], [0.56, 3.4, 22.75], [8.32, 7.57, 2.48], [8.32, 4.9, 2.98], [8.31, 2.23, 3.48], [6.1, 3.73, 4.01], [10.54, 5.2, 4.53], [8.32, 6.69, 5.06], [8.32, 4.01, 5.56], [6.09, 5.51, 6.06], [6.1, 2.86, 6.6], [10.54, 4.34, 7.09], [8.32, 5.81, 7.59], [8.31, 3.13, 8.12], [6.08, 4.63, 8.65], [6.1, 1.98, 9.18], [8.33, 7.61, 9.66], [8.33, 4.91, 10.14], [8.3, 2.26, 10.69], [6.09, 3.84, 11.24], [10.36, 4.87, 11.8], [8.39, 6.65, 12.08], [7.29, 2.51, 13.12], [7.12, 5.01, 13.52], [9.48, 3.68, 13.98], [9.47, 6.33, 14.53], [7.22, 0.7, 15.04], [7.23, 3.37, 15.58], [7.22, 6.05, 16.08], [9.44, 4.56, 16.57], [5.0, 3.08, 17.1], [7.22, 1.6, 17.63], [7.22, 4.28, 18.15], [9.45, 2.79, 18.62], [9.43, 5.46, 19.17], [5.0, 3.97, 19.67], [7.22, 2.49, 20.17], [7.22, 5.18, 20.71], [9.44, 3.69, 21.22], [9.43, 6.36, 21.75], [7.21, 0.72, 22.25], [7.22, 3.4, 22.75], [6.11, 11.72, 2.48], [6.09, 9.05, 2.98], [6.09, 6.39, 3.49], [3.88, 7.88, 4.03], [8.32, 9.36, 4.51], [6.1, 10.84, 5.06], [6.11, 8.19, 5.58], [3.87, 9.68, 6.06], [3.88, 7.01, 6.6], [8.33, 8.49, 7.09], [6.1, 9.99, 7.61], [6.09, 7.3, 8.14], [3.87, 8.8, 8.65], [3.87, 6.12, 9.18], [6.08, 11.83, 9.71], [6.09, 9.11, 10.16], [6.12, 6.4, 10.66], [3.9, 7.96, 11.19], [8.14, 9.16, 11.79], [6.18, 10.96, 12.09], [5.04, 6.57, 13.05], [4.88, 9.13, 13.44], [7.21, 7.87, 14.01], [7.26, 10.5, 14.54], [4.99, 4.85, 15.05], [5.0, 7.53, 15.55], [5.01, 10.2, 16.08], [7.22, 8.71, 16.58], [2.78, 7.24, 17.1], [4.99, 5.76, 17.64], [5.0, 8.44, 18.13], [7.22, 6.95, 18.64], [7.21, 9.61, 19.18], [2.78, 8.13, 19.66], [5.0, 6.65, 20.18], [5.0, 9.33, 20.71], [7.22, 7.85, 21.23], [7.21, 10.51, 21.75], [4.99, 4.88, 22.25], [5.0, 7.56, 22.75], [2.13, 6.66, 12.19]], "top_of_the_easiest_route_A": [[1.6, 5.79, 0.54], [1.78, 3.28, 0.89], [-0.57, 4.53, 1.4], [-0.59, 1.93, 1.96], [0.52, 6.08, 23.27], [2.76, 4.53, 23.83], [-1.55, 3.28, 24.35], [0.5, 1.64, 24.7], [8.26, 5.79, 0.54], [8.44, 3.28, 0.89], [6.08, 4.53, 1.4], [6.07, 1.93, 1.96], [7.18, 6.08, 23.27], [9.41, 4.53, 23.83], [5.11, 3.28, 24.35], [7.15, 1.64, 24.7], [6.04, 9.94, 0.54], [6.22, 7.43, 0.89], [3.86, 8.68, 1.4], [3.85, 6.08, 1.96], [4.96, 10.23, 23.27], [7.19, 8.68, 23.83], [2.89, 7.43, 24.35], [4.93, 5.79, 24.7], [1.67, 7.57, 2.48], [1.66, 4.89, 2.98], [1.65, 2.22, 3.48], [-0.56, 3.72, 4.01], [3.88, 5.19, 4.52], [1.66, 6.67, 5.05], [1.66, 4.0, 5.56], [-0.56, 5.49, 6.06], [-0.55, 2.83, 6.6], [3.87, 4.32, 7.11], [1.66, 5.81, 7.6], [1.66, 3.15, 8.12], [-0.57, 4.6, 8.65], [-0.56, 1.94, 9.15], [1.66, 7.59, 9.71], [1.68, 4.9, 10.19], [1.66, 2.23, 10.64], [-0.55, 3.72, 11.21], [1.78, 6.63, 12.16], [1.46, 1.86, 13.19], [0.35, 4.73, 13.31], [2.8, 3.81, 14.09], [2.83, 6.4, 14.6], [0.53, 0.69, 15.14], [0.57, 3.38, 15.52], [0.57, 6.07, 16.06], [2.78, 4.6, 16.61], [-1.65, 3.1, 17.09], [0.55, 1.62, 17.65], [0.55, 4.29, 18.13], [2.78, 2.82, 18.64], [2.77, 5.48, 19.2], [-1.66, 3.99, 19.67], [0.56, 2.51, 20.19], [0.55, 5.18, 20.7], [2.78, 3.7, 21.22], [2.77, 6.37, 21.76], [0.55, 0.73, 22.25], [0.56, 3.41, 22.76], [8.33, 7.57, 2.48], [8.31, 4.89, 2.98], [8.31, 2.22, 3.48], [6.1, 3.72, 4.01], [10.54, 5.2, 4.52], [8.32, 6.67, 5.06], [8.32, 4.0, 5.57], [6.09, 5.48, 6.05], [6.11, 2.83, 6.6], [10.53, 4.31, 7.08], [8.31, 5.79, 7.6], [8.33, 3.12, 8.15], [6.08, 4.6, 8.66], [6.1, 1.96, 9.18], [8.32, 7.59, 9.65], [8.3, 4.89, 10.18], [8.37, 2.24, 10.7], [6.08, 3.79, 11.25], [10.5, 5.15, 11.8], [8.38, 6.68, 12.09], [7.32, 2.49, 13.14], [7.08, 5.01, 13.49], [9.46, 3.76, 14.04], [9.46, 6.35, 14.51], [7.23, 0.71, 15.04], [7.24, 3.41, 15.58], [7.24, 6.08, 16.06], [9.43, 4.59, 16.61], [5.0, 3.09, 17.1], [7.22, 1.62, 17.63], [7.22, 4.3, 18.15], [9.44, 2.81, 18.65], [9.43, 5.48, 19.19], [5.0, 4.0, 19.66], [7.22, 2.51, 20.17], [7.21, 5.19, 20.72], [9.44, 3.7, 21.22], [9.43, 6.37, 21.75], [7.21, 0.73, 22.25], [7.22, 3.41, 22.75], [6.11, 11.72, 2.48], [6.1, 9.04, 2.98], [6.09, 6.38, 3.49], [3.88, 7.86, 4.01], [8.32, 9.35, 4.52], [6.11, 10.83, 5.05], [6.11, 8.16, 5.57], [3.87, 9.65, 6.05], [3.89, 6.99, 6.58], [8.32, 8.48, 7.08], [6.09, 9.95, 7.59], [6.1, 7.27, 8.12], [3.87, 8.76, 8.62], [3.9, 6.12, 9.16], [6.1, 11.76, 9.71], [6.09, 9.06, 10.16], [6.13, 6.4, 10.64], [3.88, 7.98, 11.22], [8.17, 9.19, 11.74], [6.07, 10.71, 12.19], [4.97, 6.58, 13.02], [7.19, 7.91, 14.0], [7.26, 10.52, 14.56], [4.99, 4.9, 15.07], [5.01, 7.58, 15.5], [5.0, 10.21, 16.06], [7.2, 8.73, 16.56], [2.78, 7.26, 17.13], [5.01, 5.79, 17.63], [5.0, 8.46, 18.13], [7.23, 6.98, 18.63], [7.21, 9.63, 19.18], [2.78, 8.14, 19.68], [5.0, 6.67, 20.17], [4.99, 9.34, 20.71], [7.22, 7.86, 21.22], [7.21, 10.52, 21.75], [4.99, 4.88, 22.25], [5.0, 7.56, 22.75], [3.6, 4.82, 11.94]]}, "run_times": ["search for forms and paths on the learned potential PET-MAD, 25 runs (107 to 145 atoms): 2 to 1,055 s each on 8 vCPUs (AMD EPYC, Intel Xeon).", "search for forms and paths on the learned potential PET-MAD, 2 runs (143 to 145 atoms): 6,112 to 6,422 s each on 16 vCPUs (AMD EPYC).", "force constants on the learned potential PET-MAD, from which DFT's optimiser starts, 31 runs (143 to 145 atoms): 37 to 209 s each on 8 vCPUs (AMD EPYC, Intel Xeon).", "r²SCAN relaxations of forms, paths and saddles in the DFT code, 37 runs (143 to 145 atoms): 20 to 184 s each on one H100.", "r²SCAN single point, with a search for lower electronic states, in the DFT code, 18 runs (108 to 145 atoms): 43 to 88 s each on one H100.", "PBEsol stresses of the perfect crystal, for its lattice, in the DFT code (1 atoms): 5 s on 16 vCPUs (AMD EPYC).", "PBEsol single point, with a search for lower electronic states, in the DFT code, 8 runs (143 to 145 atoms): 23 to 31 s each on one H100.", "RPBE stresses of the perfect crystal, for its lattice, in the DFT code (1 atoms): 5 s on 16 vCPUs (AMD EPYC).", "RPBE single point, with a search for lower electronic states, in the DFT code, 8 runs (143 to 145 atoms): 22 to 28 s each on one H100.", "r²SCAN relaxations of forms, paths and saddles in the DFT code (143 atoms): 5,131 s on 16 vCPUs (Intel Xeon 6975P-C).", "r²SCAN single point, with a search for lower electronic states, in the DFT code, 2 runs (108 to 144 atoms): 49 to 57 s each on one H200.", "PBEsol single point, with a search for lower electronic states, in the DFT code (144 atoms): 24 s on one H200.", "RPBE single point, with a search for lower electronic states, in the DFT code (144 atoms): 25 s on one H200.", "r²SCAN relaxations of forms, paths and saddles in the DFT code, 5 runs (107 to 108 atoms): 547 to 1,290 s each on 8 vCPUs (AMD EPYC, Intel Xeon).", "PBEsol single point, with a search for lower electronic states, in the DFT code, 4 runs (107 to 108 atoms): 218 to 310 s each on 8 vCPUs (AMD EPYC, AMD EPYC 9755, Intel Xeon, Intel Xeon 6975P-C).", "RPBE single point, with a search for lower electronic states, in the DFT code, 4 runs (107 to 108 atoms): 169 to 258 s each on 8 vCPUs (AMD EPYC, AMD EPYC 9755).", "r²SCAN single point, with a search for lower electronic states, in the DFT code, 4 runs (107 atoms): 375 to 404 s each on 16 vCPUs (AMD EPYC)."]}